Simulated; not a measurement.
{"series": "Selective deposition: Cu(hfac)₂ [bis(hexafluoroacetylacetonato)copper] on a layer of each inhibitor on bare Ru(0001)", "what_changes": "the inhibitor", "about": "These values are gathered from the members' own records, and the series may have further members that aren't given here. A pair of members is compared in the methods that have both. The methods disagree on it if two put it in opposite orders, each by more than any stated margin, and it's otherwise too close to tell if one is within that margin. Signs are counted likewise. A percentage is null where the mean size is within the margin. Agreement between methods doesn't show that they're right.", "quantities": [{"quantity": "the whole precursor's adsorption energy on the full layer, in eV", "methods_and_checks": ["Plane-wave PAW DFT on slabs in the DFT code. Learned potentials proposed the structures, r²SCAN+rVV10 converged them, and any other method is a single point on those. Energies have no zero-point terms. Each member has the fastest of its searched reactions, by transition-state theory at 250 °C and 10 Pa, so the sort can change along the series. A product can fall back until its by-product leaves, or until a further step uses it up, which is assumed to take a second. An H atom that splits off an arriving molecule on a metal is assumed not to return. The layer is one packing in a small periodic cell, on an ideal slab, and a missing molecule repeats in every cell. A real layer has a range of gaps, and boundaries and dirt, and can spread aside to make room. A co-reactant can also change it, as by hydrolysing a silane's remaining ligands. So these numbers don't say whether a real film grows. No barrier in a layer has been checked against a measurement. Forty cases on layers were searched again, from another seed and with twice the effort. In r²SCAN+rVV10, 76 bound states moved by 0.06 eV on average (5% of the binding), and three were lower by 0.2 to 0.9 eV. 126 reactions' tops moved by 0.15 eV (13% of their mean distance from the gas's level): 12 were lower by 0.2 to 1.3 eV, and 14 higher by 0.2 to 1.0. So the fastest rate at 250 °C moved over a hundredfold on 17 of 75 faces. Both searches share their potentials and their rules for sites, and can miss the same path. These are calculated steps on ideal slabs, and no forecast of whether or where a film grows, even where the methods agree. A rule that we built on such steps called 22 of 50 published cases of selective deposition rightly (44%), where always saying “no selectivity” gets 25."], "members": [{"member": "SiMe₃(NMe₂) [(dimethylamino)trimethylsilane]", "note": "It's held by a transfer of charge, with no bond, and so this depends on its coverage.", "r²SCAN+rVV10": -1.21, "rev-vdW-DF2": -1.21, "optB88-vdW": -1.63}, {"member": "aniline", "r²SCAN+rVV10": -2.24, "rev-vdW-DF2": -1.96, "optB88-vdW": -2.42}]}, {"quantity": "the energy of the fastest reaction's top on the full layer, from the reactants, in eV", "methods_and_checks": ["Plane-wave PAW DFT on slabs in the DFT code. Learned potentials proposed the structures, r²SCAN+rVV10 converged them, and any other method is a single point on those. Energies have no zero-point terms. Each member has the fastest of its searched reactions, by transition-state theory at 250 °C and 10 Pa, so the sort can change along the series. A product can fall back until its by-product leaves, or until a further step uses it up, which is assumed to take a second. An H atom that splits off an arriving molecule on a metal is assumed not to return. The layer is one packing in a small periodic cell, on an ideal slab, and a missing molecule repeats in every cell. A real layer has a range of gaps, and boundaries and dirt, and can spread aside to make room. A co-reactant can also change it, as by hydrolysing a silane's remaining ligands. So these numbers don't say whether a real film grows. No barrier in a layer has been checked against a measurement. Forty cases on layers were searched again, from another seed and with twice the effort. In r²SCAN+rVV10, 76 bound states moved by 0.06 eV on average (5% of the binding), and three were lower by 0.2 to 0.9 eV. 126 reactions' tops moved by 0.15 eV (13% of their mean distance from the gas's level): 12 were lower by 0.2 to 1.3 eV, and 14 higher by 0.2 to 1.0. So the fastest rate at 250 °C moved over a hundredfold on 17 of 75 faces. Both searches share their potentials and their rules for sites, and can miss the same path. These are calculated steps on ideal slabs, and no forecast of whether or where a film grows, even where the methods agree. A rule that we built on such steps called 22 of 50 published cases of selective deposition rightly (44%), where always saying “no selectivity” gets 25."], "members": [{"member": "SiMe₃(NMe₂) [(dimethylamino)trimethylsilane]", "note": "Cu(hfac)₂ → C₁₀HCuF₁₂O₄* + H*, by C–H scission. Somewhere on its path inhibitors have moved across the face, with no barrier calculated for that.", "r²SCAN+rVV10": -0.4, "rev-vdW-DF2": -0.16, "optB88-vdW": -0.54}, {"member": "aniline", "note": "Cu(hfac)₂ → Cu(hfac)* + hfac*. Its top is a constrained structure, and no saddle.", "r²SCAN+rVV10": -2.52, "rev-vdW-DF2": -2.08, "optB88-vdW": -2.57}]}, {"quantity": "the whole precursor's adsorption energy on the layer with one molecule missing, in eV", "methods_and_checks": ["Plane-wave PAW DFT on slabs in the DFT code. Learned potentials proposed the structures, r²SCAN+rVV10 converged them, and any other method is a single point on those. Energies have no zero-point terms. Each member has the fastest of its searched reactions, by transition-state theory at 250 °C and 10 Pa, so the sort can change along the series. A product can fall back until its by-product leaves, or until a further step uses it up, which is assumed to take a second. An H atom that splits off an arriving molecule on a metal is assumed not to return. The layer is one packing in a small periodic cell, on an ideal slab, and a missing molecule repeats in every cell. A real layer has a range of gaps, and boundaries and dirt, and can spread aside to make room. A co-reactant can also change it, as by hydrolysing a silane's remaining ligands. So these numbers don't say whether a real film grows. No barrier in a layer has been checked against a measurement. Forty cases on layers were searched again, from another seed and with twice the effort. In r²SCAN+rVV10, 76 bound states moved by 0.06 eV on average (5% of the binding), and three were lower by 0.2 to 0.9 eV. 126 reactions' tops moved by 0.15 eV (13% of their mean distance from the gas's level): 12 were lower by 0.2 to 1.3 eV, and 14 higher by 0.2 to 1.0. So the fastest rate at 250 °C moved over a hundredfold on 17 of 75 faces. Both searches share their potentials and their rules for sites, and can miss the same path. These are calculated steps on ideal slabs, and no forecast of whether or where a film grows, even where the methods agree. A rule that we built on such steps called 22 of 50 published cases of selective deposition rightly (44%), where always saying “no selectivity” gets 25."], "members": [{"member": "SiMe₃(NMe₂) [(dimethylamino)trimethylsilane]", "r²SCAN+rVV10": -3.57, "rev-vdW-DF2": -2.95, "optB88-vdW": -3.37}, {"member": "aniline", "r²SCAN+rVV10": -3.77, "rev-vdW-DF2": -3.22, "optB88-vdW": -3.46}]}]}